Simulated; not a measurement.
{"series": "Crystals of F and Nb", "what_changes": "the composition, and with it the structure", "about": "These values are gathered from the members' own records, and the series may have further members that aren't given here. A pair of members is compared in the methods that have both. The methods disagree on it if two put it in opposite orders, each by more than any stated margin, and it's otherwise too close to tell if one is within that margin. Signs are counted likewise. A percentage is null where the mean size is within the margin. Agreement between methods doesn't show that they're right.", "quantities": [{"quantity": "the static energy of formation from the elements, in eV an atom", "methods_and_checks": ["Plane-wave PAW DFT, with no Hubbard U or spin–orbit coupling. rev-vdW-DF2 made the structures, and the other functionals are single points on those. Each energy had a search for lower electronic states, and is extrapolated to no smearing. optB88-vdW is close kin to rev-vdW-DF2, so their agreement shows little, and RPBE has no dispersion, which leaves layered and molecular crystals strained or unbound. F is counted from the free molecule. This sort of solid hasn't been checked against measurements here."], "members": [{"member": "NbF5 in C2/m (12)", "rev-vdW-DF2": -3.178, "r²SCAN+rVV10": -3.36, "optB88-vdW": -3.258, "RPBE": -3.02}, {"member": "Nb2F5 in Im-3m (229)", "rev-vdW-DF2": -2.845, "r²SCAN+rVV10": -3.048, "optB88-vdW": -2.936, "RPBE": -2.643}], "agreement": {"margin": 0.01, "all methods": {"on_each_member's_sign": {"agree": 2, "disagree": 0}, "on_each_pair's_order": {"agree": 1, "disagree": 0}}, "r²SCAN+rVV10 against rev-vdW-DF2": {"on_each_member's_sign": {"agree": 2, "disagree": 0}, "on_each_pair's_order": {"agree": 1, "disagree": 0}, "mean_difference": -0.192, "mean_absolute_difference_as_percent_of_the_mean_size": 6.4, "mean_absolute_difference_in_changes_between_members_as_percent_of_their_mean_size": 6.3}, "optB88-vdW against rev-vdW-DF2": {"on_each_member's_sign": {"agree": 2, "disagree": 0}, "on_each_pair's_order": {"agree": 1, "disagree": 0}, "mean_difference": -0.0855, "mean_absolute_difference_as_percent_of_the_mean_size": 2.8, "mean_absolute_difference_in_changes_between_members_as_percent_of_their_mean_size": 3.3}, "RPBE against rev-vdW-DF2": {"on_each_member's_sign": {"agree": 2, "disagree": 0}, "on_each_pair's_order": {"agree": 1, "disagree": 0}, "mean_difference": 0.18, "mean_absolute_difference_as_percent_of_the_mean_size": 6.0, "mean_absolute_difference_in_changes_between_members_as_percent_of_their_mean_size": 13.2}}}]}